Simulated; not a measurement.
{"series": "Fe clusters on bare TiC(100)", "what_changes": "the number of atoms", "about": "These values are gathered from the members' own records, and the series may have further members that aren't given here. A pair of members is compared in the methods that have both. The methods disagree on it if two put it in opposite orders, each by more than any stated margin, and it's otherwise too close to tell if one is within that margin. Signs are counted likewise. A percentage is null where the mean size is within the margin. Agreement between methods doesn't show that they're right.", "quantities": [{"quantity": "binding of the last atom, against a lone adatom, in eV", "methods_and_checks": ["Slab DFT in our DFT code, on the lowest flat and heaped clusters that a search with learned potentials and DFT found. Each semilocal method relaxed those, and any hybrid's or VASP's values are single points. A positive binding is a gain. One that breaks or much stretches a bond of the slab counts as reacted, and is used only where no other was found, or where most clusters react. A cluster is heaped if an atom sits on top of others, or stands over 1.2 Å above one and clearly further from the slab, so an upright one counts. Any other is called flat, and can be tilted, puckered or even three-dimensional. Either may be a saddle. This method missed our own marks against measurements. In r²SCAN+rVV10, dimers' binding on metals had a median error of 47% (0.09 eV; always guessing the measured median gives 34%), too strong in 6 of 14, with the right sign in 10 of 11 changes over 0.1 eV. Lone atoms' binding, nearly all on metals, had a median error of 26% (0.53 eV; always guessing the measured median gives 15%), too strong in 21 of 26, with the right sign in 48 of 62 changes over 0.1 eV. Whether the flat cluster of six is the lower gave the observed wetting in 50 of 59 pairs, and wrongly said 'wets' in 9 and 'does not wet' in 0, while guessing that metals alone are wetted gets 50. No nitride, silica or passivated face was among these. The search can miss a form's lowest cluster, and the slab, its mesh or a sheet's cell can be too small. A search of twice the effort from another seed, on 25 random pairs whose surface mostly stays intact, ended over 0.1 eV lower for 8 of 129 structures and as much higher for 1 (by at most 1.2 eV, or 11% of that one's binding against free atoms). It found 6 forms that the first hadn't, and missed 3. With a denser mesh (and a metal one layer thicker) or a wider sheet, the binding per atom of 12 clusters of four against free atoms moved by at most 0.09 eV (2%). Heaped less flat moved by at most 0.11 eV (10% of its mean size), but for one case whose new search missed the lowest heap, by 2.0 eV."], "members": [{"member": "2 atoms", "r²SCAN+rVV10": 0.67, "RPBE": 0.5}, {"member": "3 atoms", "r²SCAN+rVV10": 0.96, "RPBE": 0.99}, {"member": "4 atoms", "r²SCAN+rVV10": 1.55, "RPBE": 1.62}, {"member": "5 atoms", "r²SCAN+rVV10": 0.76, "RPBE": 0.92}, {"member": "6 atoms", "r²SCAN+rVV10": 0.84, "RPBE": 0.51}], "agreement": {"margin": 0.05, "RPBE against r²SCAN+rVV10": {"on_each_member's_sign": {"agree": 5, "disagree": 0}, "on_each_pair's_order": {"agree": 8, "disagree": 1, "too_close_to_tell": 1}, "mean_difference": -0.048, "mean_absolute_difference_as_percent_of_the_mean_size": 15.9, "mean_absolute_difference_in_changes_between_members_as_percent_of_their_mean_size": 62.2}}}, {"quantity": "energy per atom over the bulk metal, in eV", "methods_and_checks": ["Slab DFT in our DFT code, on the lowest flat and heaped clusters that a search with learned potentials and DFT found. Each semilocal method relaxed those, and any hybrid's or VASP's values are single points. A positive binding is a gain. One that breaks or much stretches a bond of the slab counts as reacted, and is used only where no other was found, or where most clusters react. A cluster is heaped if an atom sits on top of others, or stands over 1.2 Å above one and clearly further from the slab, so an upright one counts. Any other is called flat, and can be tilted, puckered or even three-dimensional. Either may be a saddle. This method missed our own marks against measurements. In r²SCAN+rVV10, dimers' binding on metals had a median error of 47% (0.09 eV; always guessing the measured median gives 34%), too strong in 6 of 14, with the right sign in 10 of 11 changes over 0.1 eV. Lone atoms' binding, nearly all on metals, had a median error of 26% (0.53 eV; always guessing the measured median gives 15%), too strong in 21 of 26, with the right sign in 48 of 62 changes over 0.1 eV. Whether the flat cluster of six is the lower gave the observed wetting in 50 of 59 pairs, and wrongly said 'wets' in 9 and 'does not wet' in 0, while guessing that metals alone are wetted gets 50. No nitride, silica or passivated face was among these. The search can miss a form's lowest cluster, and the slab, its mesh or a sheet's cell can be too small. A search of twice the effort from another seed, on 25 random pairs whose surface mostly stays intact, ended over 0.1 eV lower for 8 of 129 structures and as much higher for 1 (by at most 1.2 eV, or 11% of that one's binding against free atoms). It found 6 forms that the first hadn't, and missed 3. With a denser mesh (and a metal one layer thicker) or a wider sheet, the binding per atom of 12 clusters of four against free atoms moved by at most 0.09 eV (2%). Heaped less flat moved by at most 0.11 eV (10% of its mean size), but for one case whose new search missed the lowest heap, by 2.0 eV."], "members": [{"member": "2 atoms", "r²SCAN+rVV10": 1.5, "RPBE": 1.42}, {"member": "3 atoms", "r²SCAN+rVV10": 1.29, "RPBE": 1.18}, {"member": "4 atoms", "r²SCAN+rVV10": 1.04, "RPBE": 0.9}, {"member": "5 atoms", "r²SCAN+rVV10": 1.05, "RPBE": 0.87}, {"member": "6 atoms", "r²SCAN+rVV10": 1.04, "RPBE": 0.92}], "agreement": {"margin": 0.04, "RPBE against r²SCAN+rVV10": {"on_each_member's_sign": {"agree": 5, "disagree": 0}, "on_each_pair's_order": {"agree": 7, "disagree": 0, "too_close_to_tell": 3}, "mean_difference": -0.126, "mean_absolute_difference_as_percent_of_the_mean_size": 10.6, "mean_absolute_difference_in_changes_between_members_as_percent_of_their_mean_size": 19.7}}}, {"quantity": "heaped less flat, for the whole cluster (positive if flat is lower), in eV", "methods_and_checks": ["Slab DFT in our DFT code, on the lowest flat and heaped clusters that a search with learned potentials and DFT found. Each semilocal method relaxed those, and any hybrid's or VASP's values are single points. A positive binding is a gain. One that breaks or much stretches a bond of the slab counts as reacted, and is used only where no other was found, or where most clusters react. A cluster is heaped if an atom sits on top of others, or stands over 1.2 Å above one and clearly further from the slab, so an upright one counts. Any other is called flat, and can be tilted, puckered or even three-dimensional. Either may be a saddle. This method missed our own marks against measurements. In r²SCAN+rVV10, dimers' binding on metals had a median error of 47% (0.09 eV; always guessing the measured median gives 34%), too strong in 6 of 14, with the right sign in 10 of 11 changes over 0.1 eV. Lone atoms' binding, nearly all on metals, had a median error of 26% (0.53 eV; always guessing the measured median gives 15%), too strong in 21 of 26, with the right sign in 48 of 62 changes over 0.1 eV. Whether the flat cluster of six is the lower gave the observed wetting in 50 of 59 pairs, and wrongly said 'wets' in 9 and 'does not wet' in 0, while guessing that metals alone are wetted gets 50. No nitride, silica or passivated face was among these. The search can miss a form's lowest cluster, and the slab, its mesh or a sheet's cell can be too small. A search of twice the effort from another seed, on 25 random pairs whose surface mostly stays intact, ended over 0.1 eV lower for 8 of 129 structures and as much higher for 1 (by at most 1.2 eV, or 11% of that one's binding against free atoms). It found 6 forms that the first hadn't, and missed 3. With a denser mesh (and a metal one layer thicker) or a wider sheet, the binding per atom of 12 clusters of four against free atoms moved by at most 0.09 eV (2%). Heaped less flat moved by at most 0.11 eV (10% of its mean size), but for one case whose new search missed the lowest heap, by 2.0 eV."], "members": [{"member": "4 atoms", "r²SCAN+rVV10": 1.44}, {"member": "5 atoms", "r²SCAN+rVV10": -0.29, "RPBE": -0.59}, {"member": "6 atoms", "r²SCAN+rVV10": 0.2, "RPBE": 0.1}], "agreement": {"margin": 0.05, "RPBE against r²SCAN+rVV10": {"on_each_member's_sign": {"agree": 2, "disagree": 0}, "on_each_pair's_order": {"agree": 1, "disagree": 0}, "mean_difference": -0.2, "mean_absolute_difference_as_percent_of_the_mean_size": 81.6, "mean_absolute_difference_in_changes_between_members_as_percent_of_their_mean_size": 40.8}}}]}